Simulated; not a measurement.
{"reaction": "In(CH3)3 + H2O2 → In(CH3)2(OOH) + CH4", "what": "Protolysis in the gas: the OOH of H2O2 takes the place of CH3 on In, and that leaves with its H.", "about": "One reaction of two uncharged molecules in the gas. The first is a precursor for atomic layer or chemical vapour deposition, a fragment of one or the product of its earlier exchanges, and the other a co-reactant, etchant, by-product or radical that it may meet. Such reactions run where doses overlap, and are only analogues of those on a surface. The reaction was listed by rule, so the same pair may react faster in another way, and its molecules may never have been made. Each is taken as a monomer, though some, such as BH3 and many of Al's, dimerise. Formulas show which atoms are joined, and no multiple bonds.", "method": {"program": "PySCF 2.15.1, in Gaussian basis sets with density fitting. Elements beyond Kr have scalar-relativistic core potentials, and lighter ones no relativity.", "search": "The learned potential OrbMol-v2 searched each molecule's shapes, conformers and spins. It sought the path from random guesses with the bonds half made, and by drawing the free molecules together, and followed each saddle down on both sides. Isomers of one complex are taken to interconvert freely.", "structures": "The lowest few forms of each molecule and the lowest path's saddles were relaxed in ωB97X-D3(BJ), in def2-TZVP with def2-SVP on C and H. So were that path's intermediates, and the reactants' complex and the deepest one where the potential binds them by over 34 kJ/mol, in one whole spin. That functional also gave the harmonic vibrations (by finite differences), the dipoles, the Mayer bond orders and the Hirshfeld charges, whose free atoms are spherical, spin-restricted Hartree–Fock ones.", "energies": "Single points on those structures in def2-TZVPD, with no counterpoise correction. ωB97M-V is the main method, and each molecule has the spin that is lowest in it. Open shells are unrestricted, and so is a singlet saddle, pair's complex or molecule with a partly filled d shell, where ωB97X-D3(BJ) finds that lower. Those states were tested for stability only in that functional, from which the others start. The d⁰ molecules of Cr, Ru and Os were tested too, unless a doubt says otherwise, but are taken as open shells only where all four functionals prefer that by 8 kJ/mol or more, since exact exchange favours it. Other singlet molecules are restricted and untested. r²SCAN has no exact exchange, and usually puts barriers too low. Spin–orbit coupling is left out, but for the levels of free O, OH and halogen atoms, which are from separate first-order PBE0 runs in our DFT code.", "CCSD(T)": "On restricted Hartree–Fock orbitals with a frozen core, in def2-TZVPP, plus MP2's change on going to def2-QZVPP. It isn't extrapolated to a complete basis. Transition metals' outer s and p shells, and the d shells of Ga to Br and In to I, are correlated in these valence bases with no counterpoise correction, which overbinds their saddles and complexes (by up to 26 kJ/mol, or 39%, in a few tests in MP2).", "thermal_terms": "Ideal gases at 1 bar, of rigid rotors with unscaled harmonic vibrations, each in one conformer. The entropy of modes under about 100 cm⁻¹ is damped by Grimme's formula. All the methods share these terms.", "rates": "Transition-state theory from the free reactants over each saddle, with Eckart's tunnelling. That is in series with their meeting, as hard spheres 5 Å across, and with the products' parting, by detailed balance with such a meeting (or for a single product, with its falling apart at kT/h). They're forward rates, in the limit of high pressure, with any complex in a steady state. An error of 10 kJ/mol changes one eightfold at 300 °C. The shared entropies' error can be tenfold too, and isn't in the spread."}, "known_errors": ["Against measurements on small molecules, ωB97M-V missed three of our five marks. Its reaction enthalpies are off by 7 kJ/mol on average (8%) in 27 cases with no transition metal, which passed, and by 20 (24%) in 14 with one, which missed. Its 16 rates of abstraction are off threefold on average, which passed. Its 12 other rates are off twentyfold, and their changes between like cases by 106%, which missed. The worst are its only two of transition metals: Ti(NMe2)4 with NH3 is ten million times too slow, for no known reason, and Fe(CO)4 with H2, which changes spin, 20,000 times too fast. Its 20 activation energies are off by 7 kJ/mol (42%), which missed. In that order CCSD(T), which lacks that Ti case, is off by 6%, 16%, elevenfold, eightfold and 21%. Four more cases have no calculated rate. Nearly all the rates are of silanes and germanes, and none is of Mo, W, Ru, Rh or Ir, nor of an exchange between centres, a silylation, an addition to an oxo or a transfer of O.", "In 47 random cases with a rate, most of them small, a separate search from other random starts gave one over ten times higher in 1 (2%), by 300,000 times, and over ten times lower in 2.", "DFT refines only the potential's lowest saddle for a stage, unless that fails. "], "molecules": {"In(CH3)3": {"spin": "singlet", "reacting_bonds": ["In–C 2.15 Å, order 1.03"], "charges_e": ["In +0.60"], "dipole_D": 0.01, "symmetry_number": 6}, "H2O2": {"spin": "singlet", "reacting_bonds": ["H–O 0.97 Å, order 0.98"], "dipole_D": 1.85, "symmetry_number": 2}, "In(CH3)2(OOH)": {"spin": "singlet", "reacting_bonds": ["In–O 2.04 Å, order 0.80; summed over that group's 2 donor atoms, 0.84"], "charges_e": ["In +0.65"], "dipole_D": 1.91, "symmetry_number": 1}, "CH4": {"spin": "singlet", "reacting_bonds": ["H–C 1.10 Å, order 1.00"], "dipole_D": 0.0, "symmetry_number": 12}}, "reaction_enthalpy_at_298_K_kJ_mol": {"ωB97M-V": -81.0, "PW6B95-D3(BJ)": -85.5, "PBE0-D3(BJ)": -77.6, "r²SCAN-D4": -93.3, "CCSD(T)": -83.1, "range": "15.7 kJ/mol, 19% of their mean size", "signs": "agree"}, "of_which_zero_point_kJ_mol": 0.2, "reaction_entropy_at_298_K_J_mol_K": -22.9, "ωB97M-V_reaction_free_energy_at_1_bar_kJ_mol": {"100 °C": -72.4, "200 °C": -69.9, "300 °C": -67.3, "400 °C": -64.6}, "paths": [{"whole_spin": "singlet", "tries": 152, "path": "The lowest found. A lower one may exist.", "stages": [{"saddle_between": "the reactants' complex and the products' complex, by descents on the potential, whose saddle is like this one", "imaginary_mode_cm-1": "1222i", "enthalpy_over_the_free_reactants_at_298_K_kJ_mol": {"ωB97M-V": 27.5, "PW6B95-D3(BJ)": 29.0, "PBE0-D3(BJ)": 21.2, "r²SCAN-D4": 4.7, "CCSD(T)": 24.9, "range": "24.3 kJ/mol, 113% of their mean size", "signs": "agree"}, "of_which_zero_point_kJ_mol": -4.4, "entropy_at_298_K_J_mol_K": -159.4, "parting": ["In–C 2.40 Å, order 0.56", "H–O 1.21 Å, order 0.47"], "forming": ["In–O 2.28 Å, order 0.32; summed over that group's 2 donor atoms, 0.35", "H–C 1.44 Å, order 0.46"], "charge_on_the_first_reactants_atoms_e": 0.13, "structure_Å": "In 0.00 0.00 0.00; C -0.64 -0.85 1.84; H 0.05 -0.51 2.63; H -0.64 -1.95 1.81; H -1.65 -0.50 2.09; C 0.09 -0.50 -2.07; H 0.31 -1.56 -2.22; H -0.87 -0.26 -2.56; H 0.88 0.10 -2.55; C -0.38 2.37 0.07; H -0.28 2.91 -0.88; H -0.27 3.08 0.90; H -1.44 2.04 0.14; O 1.94 1.14 0.40; H 0.94 1.82 0.30; O 2.18 1.06 1.81; H 3.00 1.56 1.89"}], "lowest_complexes_found": [{"what": "the reactants' complex", "enthalpy_over_the_free_reactants_at_298_K_kJ_mol": {"ωB97M-V": -38.3, "PW6B95-D3(BJ)": -31.8, "PBE0-D3(BJ)": -34.9, "r²SCAN-D4": -41.0, "range": "9.2 kJ/mol, 25% of their mean size", "signs": "agree"}, "entropy_at_298_K_J_mol_K": -149.0, "parting": ["In–C 2.18 Å, order 0.97", "H–O 0.98 Å, order 0.94"], "forming": ["In–O 2.49 Å, order 0.19; summed over that group's 2 donor atoms, 0.21", "H–C 2.22 Å, order 0.06"], "charge_on_the_first_reactants_atoms_e": -0.11}]}], "rates": {"°C": [100, 200, 300, 400], "log10_rate_constant_cm3_per_molecule_and_s": {"ωB97M-V": [-18.2, -17.3, -16.7, -16.3], "PW6B95-D3(BJ)": [-18.4, -17.5, -16.9, -16.4], "PBE0-D3(BJ)": [-17.3, -16.7, -16.2, -15.8], "r²SCAN-D4": [-15.1, -14.9, -14.7, -14.6], "CCSD(T)": [-17.8, -17.1, -16.5, -16.1], "range": [3.3, 2.6, 2.2, 1.8]}, "ωB97M-V_log10_chance_per_collision": [-8.8, -8.0, -7.5, -7.0], "ωB97M-V_limited_at_300_°C_by": "a saddle", "ωB97M-V_tunnelling_factor_at_the_highest_saddle": [2.7, 1.8, 1.5, 1.4]}, "run_times": ["search over shapes, conformers and spins, with the learned potential OrbMol-v2, 4 runs (4 to 13 atoms): 9 to 29 s each on 4 vCPUs (AMD EPYC, Intel Xeon).", "ωB97X-D3(BJ) relaxations and vibrations, and single points in four functionals, in PySCF, 3 runs (4 to 13 atoms): 15 to 356 s each on 4 vCPUs (AMD EPYC).", "ωB97X-D3(BJ) relaxations and vibrations, and single points in four functionals, in PySCF (12 atoms): 435 s on 8 vCPUs (AMD EPYC).", "search for a reaction's path, with the learned potential OrbMol-v2, 2 runs (17 atoms): 402 to 412 s each on 16 vCPUs (AMD EPYC).", "ωB97X-D3(BJ) saddle search and vibrations, and single points in four functionals, in PySCF (17 atoms): 552 s on 8 vCPUs (AMD EPYC).", "ωB97X-D3(BJ) relaxation of a complex, its vibrations, and single points in four functionals, in PySCF (17 atoms): 544 s on 8 vCPUs (AMD EPYC).", "CCSD(T) in a triple-zeta basis, and MP2 in that and a quadruple-zeta one, in PySCF, 2 runs (12 to 17 atoms): 723 to 2,549 s each on 16 vCPUs (AMD EPYC).", "CCSD(T) in a triple-zeta basis, and MP2 in that and a quadruple-zeta one, in PySCF (13 atoms): 517 s on 8 vCPUs (AMD EPYC).", "CCSD(T) in a triple-zeta basis, and MP2 in that and a quadruple-zeta one, in PySCF, 2 runs (4 to 5 atoms): 7 to 10 s each on 4 vCPUs (AMD EPYC)."]}